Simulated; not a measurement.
{"property": "how strain changes a point defect's energies", "host": "germanium", "formula": "Ge", "defect": "Bi on a site of Ge paired with N on a site of Ge", "symbol": "Bi_Ge–N_Ge", "method": "Plane-wave PAW DFT, in a supercell of 256 sites with one k-point away from Γ, Gaussian smearing of 0.01 eV and no symmetry, at 0 K and without vibrations, dispersion or spin–orbit coupling. Each charge starts from its own lowest site, structure and spin, which a search of many sites, rebonded shapes and random moves had found in r²SCAN and HSE06, without strain and with an older build. HSE06 relaxed the atoms to 0.005 eV/Å without strain, and to 0.01 at each strain of the series. DD-r²SCAN and r²SCAN each moved the atoms again, without strain. Each method has its own lattice and elastic constants, and its cutoff's middle is 510 eV in HSE06, 570 eV in DD-r²SCAN and 570 eV in r²SCAN. DD-r²SCAN is a dielectric-dependent global hybrid on r²SCAN, whose 5.8% of exact exchange is the inverse of r²SCAN's optical permittivity. Each relaxed cell was searched for lower electronic states. A strained one starts from the unstrained structure and magnetic order, so another form may come lower under strain. Dipoles come from the stress less the perfect supercell's, averaged over the defect's own symmetry.", "known_error": "Against measurements, and as a share of their mean size, HSE06 missed the volumes of 12 dopants in Si, Ge, GaAs and diamond by 20% on average, the pressure shifts of 16 levels in Si, Ge, GaAs and InP by 19%, and the traceless dipoles of 6 defects in Si and diamond by 26%, with every clear sign right. Most of those levels' shifts are largely the band's own. No other host was checked, and so no oxide or nitride.", "definitions": "Strain and stress are positive in tension. The conventional cell's a lies along x and its b in the plane of x and y, and tensors are listed as xx, yy, zz, yz, xz and xy. The elastic dipole is minus the formation energy's slope in the strain, with the atoms' chemical potentials fixed. The relaxation volume is that energy's slope in the pressure, where 1 Å³ is 6.24 meV/GPa. It's the crystal's change of volume at a fixed number of sites. An atom's listed neighbours are only its nearest, and may leave out bonds that are over about a tenth longer. Germanium's gap and conduction edge are taken at L, as in the real crystal, though a method can put Γ lower. Under biaxial strain the crystal is a film on the named plane with a free face, and under uniaxial stress a bar along the named direction with free sides, both by linear elasticity. Slopes are for the printed orientation under each equivalent plane or direction. The series takes at each sign the one that lowers the energy most, as if the defect could turn.", "notes": ["In this host relaxation volumes, and the slopes that follow from them, depend on the supercell's size. In r²SCAN a larger supercell changed 9 of 13 tested states' relaxation volumes in this host by 12 to 36%."], "host_crystal": {"space_group": "Fd-3m", "a_b_c_Å": {"HSE06": [5.686, 5.686, 5.686], "DD-r²SCAN": [5.667, 5.667, 5.667], "r²SCAN": [5.676, 5.676, 5.676]}, "volume_per_atom_Å3": {"HSE06": 22.98, "DD-r²SCAN": 22.75, "r²SCAN": 22.86}, "bulk_modulus_GPa": {"HSE06": 72, "DD-r²SCAN": 74, "r²SCAN": 72}, "elastic_constants_in_HSE06_GPa": {"C11": 128, "C12": 44, "C44": 68}, "band_gap_eV": {"HSE06": 0.74, "DD-r²SCAN": 0.67, "r²SCAN": 0.43}, "gap_under_pressure_meV_per_GPa": {"HSE06": 51.2, "DD-r²SCAN": 48.4, "r²SCAN": 46.5}}, "states": [{"charge": 0, "net_spin_μB": 0, "structure_in_HSE06": {"point_group_within_0.04_Å": "3m", "in_words": "One N has 3 Ge at 1.95 Å, and lies 0.87 Å from a site of Ge, which in the perfect crystal has 4 neighbours at a mean 2.46 Å. One Bi has 3 Ge at 2.70 Å and 1 N at 3.04 Å, and lies 0.29 Å from a site of Ge, which in the perfect crystal has 4 neighbours at a mean 2.46 Å. The host's other largest moves are Ge by 0.39 Å, Ge by 0.39 Å and Ge by 0.39 Å.", "nearest_atoms_Å": ["N -0.88 0.88 -0.88", "Bi 0.88 -0.88 0.88", "Ge -1.71 1.71 0.68", "Ge -1.71 -0.68 -1.71", "Ge 0.68 1.71 -1.71", "Ge 2.57 -2.57 -0.37", "Ge -0.37 -2.57 2.57", "Ge 2.57 0.37 2.57"]}, "Bader_charges_and_volumes_in_HSE06": "N -1.54 e and 15.3 Å³; Bi +0.16 e and 32.9 Å³", "elastic_dipole_eV": {"HSE06": [-3.9, -3.9, -3.9, -6.2, 6.2, -6.2], "DD-r²SCAN": [-3.3, -3.3, -3.3, -6.1, 6.1, -6.1], "r²SCAN": [-3.1, -3.1, -3.1, -5.9, 5.9, -5.9]}, "relaxation_volume_Å3": {"HSE06": -8.7, "DD-r²SCAN": -7.2, "r²SCAN": -6.9}, "slopes_of_the_formation_energy": {"meV_per_%_of_biaxial_strain": {"(0 0 1), (0 1 0), (1 0 0)": {"HSE06": 51, "DD-r²SCAN": 43, "r²SCAN": 40}}, "meV_per_%_of_strain_under_uniaxial_stress": {"[1 1 0], [1 0 -1], [0 1 1]": {"HSE06": 88, "DD-r²SCAN": 83, "r²SCAN": 79}, "[1 -1 0], [1 0 1], [0 1 -1]": {"HSE06": -38, "DD-r²SCAN": -41, "r²SCAN": -40}}}}], "agreement_of_the_methods": "Each of the defect's volumes and slopes has 3 methods. Of the 4 that aren't close to zero, they agree on every sign, and their range is a median 15% of the largest size.", "series_in_HSE06": {"hydrostatic_pressure": {"volume_change_%": [-1.5, 0.0, 1.5], "pressure_GPa": [1.12, 0.0, -1.04], "band_gap_eV": [0.796, 0.74, 0.686], "charge_0": {"change_in_formation_energy_meV": [-62, 0, 56], "mean_distance_from_N_to_its_3_nearest_Ge_Å": [1.941, 1.947, 1.954], "mean_distance_from_Bi_to_its_3_nearest_Ge_Å": [2.687, 2.697, 2.707]}}, "biaxial_strain_on_(0 0 1)_unless_another_is_named": {"strain_%": [-2.0, -1.0, 0.0, 1.0, 2.0], "stress_GPa": [-3.05, -1.47, 0.0, 1.36, 2.62], "volume_change_per_unit_strain": 1.3, "band_gap_eV": [0.714, 0.735, 0.74, 0.598, 0.45], "charge_0": {"change_in_formation_energy_meV": [-140, -60, 0, 42, 69], "mean_distance_from_N_to_its_3_nearest_Ge_Å": [1.935, 1.942, 1.947, 1.953, 1.958], "mean_distance_from_Bi_to_its_3_nearest_Ge_Å": [2.681, 2.689, 2.697, 2.706, 2.714]}}, "uniaxial_stress_along_[1 1 0]_unless_another_is_named": {"strain_%": [-1.0, 0.0, 1.0], "stress_GPa": [-1.42, 0.0, 1.35], "volume_change_per_unit_strain": 0.64, "band_gap_eV": [0.639, 0.74, 0.615], "charge_0": {"direction": ["[1 1 0]", null, "[1 -1 0]"], "change_in_formation_energy_meV": [-92, 0, -43], "mean_distance_from_N_to_its_3_nearest_Ge_Å": [1.942, 1.947, 1.948], "mean_distance_from_Bi_to_its_3_nearest_Ge_Å": [2.691, 2.697, 2.7]}}}, "run_times": ["HSE06 relaxation and search for lower states of the perfect supercell, in the DFT code (256 atoms): 115 s on one H200.", "HSE06 relaxation and search for lower states, in the DFT code (256 atoms): 134 s on one H100.", "HSE06 relaxations and searches for lower states under strain of the perfect supercell, in the DFT code (256 atoms): 223 s on one H100.", "HSE06 relaxations and searches for lower states under strain of the perfect supercell, in the DFT code, 3 runs (256 atoms): 217 to 415 s each on one H200.", "HSE06 relaxations and searches for lower states under strain, in the DFT code (256 atoms): 1,012 s on one H100.", "DD-r²SCAN relaxation and search for lower states of the perfect supercell, in the DFT code (256 atoms): 132 s on one H200.", "DD-r²SCAN relaxation and search for lower states, in the DFT code (256 atoms): 160 s on one H100.", "r²SCAN relaxation and search for lower states of the perfect supercell, in the DFT code (256 atoms): 295 s on 32 vCPUs (AMD EPYC).", "r²SCAN relaxation and search for lower states, in the DFT code (256 atoms): 839 s on 32 vCPUs (AMD EPYC 9755)."]}